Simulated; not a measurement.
{"series": "Diffusion of Pd along grain boundaries of Ir (fcc)", "what_changes": "the boundary", "about": "These values are gathered from the members' own records, and the series may have further members that aren't given here. A pair of members is compared in the methods that have both. The methods disagree on it if two put it in opposite orders, each by more than any stated margin, and it's otherwise too close to tell if one is within that margin. Signs are counted likewise. A percentage is null where the mean size is within the margin. Agreement between methods doesn't show that they're right.", "quantities": [{"quantity": "activation energy in the easiest direction, in eV", "methods_and_checks": ["r²SCAN forms and saddles in the DFT code, from a learned potential's search, with the other methods as single points on those structures, scaled to their own lattices. They're at 0 K, with one defect in a small periodic cell. Each activation energy counts from the lowest state in its own cell, so a boundary that binds the mover can have a higher one than the crystal and still carry more. H, B, C, N and O were made to travel only as interstitials. This sort missed its lab check, of activation energies in metals. Differences between guests in one metal were off by 0.41 eV, or 148% of their measured size. Differences between metals' self-diffusion were off by 0.50 eV, or 54% of their measured size. Most guests' measurements are of the triple product, which includes segregation, and were compared with the route's top over the guest in the perfect crystal. The median of three of our higher-energy boundaries stood for a polycrystal. Each was taken in its easiest direction, though a real polycrystal needs the harder ones too."], "members": [{"member": "Σ11 (113)[1-10] symmetric tilt boundary", "r²SCAN": 2.71, "PBEsol": 2.93, "RPBE": 2.53}, {"member": "Σ5 (210)[001] symmetric tilt boundary", "r²SCAN": 3.12, "PBEsol": 3.43, "RPBE": 2.89}, {"member": "Σ5 (310)[001] symmetric tilt boundary", "note": "For Pd as an interstitial, or on a site beside an interstitial Ir atom, at the boundary: its highest hop along [1-30] moves 4 atoms at once, by 7.5 Å in all, in a cell only 9.8 Å wide, so its barrier may depend on that width.", "r²SCAN": 2.67, "PBEsol": 2.7, "RPBE": 2.45}], "agreement": {"margin": 0.05, "all methods": {"on_each_member's_sign": {"agree": 3, "disagree": 0}, "on_each_pair's_order": {"agree": 2, "disagree": 0, "too_close_to_tell": 1}}, "PBEsol against r²SCAN": {"on_each_member's_sign": {"agree": 3, "disagree": 0}, "on_each_pair's_order": {"agree": 2, "disagree": 0, "too_close_to_tell": 1}, "mean_difference": 0.187, "mean_absolute_difference_as_percent_of_the_mean_size": 6.6, "mean_absolute_difference_in_changes_between_members_as_percent_of_their_mean_size": 62.2}, "RPBE against r²SCAN": {"on_each_member's_sign": {"agree": 3, "disagree": 0}, "on_each_pair's_order": {"agree": 2, "disagree": 0, "too_close_to_tell": 1}, "mean_difference": -0.21, "mean_absolute_difference_as_percent_of_the_mean_size": 7.4, "mean_absolute_difference_in_changes_between_members_as_percent_of_their_mean_size": 11.1}}}, {"quantity": "segregation energy of the lowest state, in eV (negative where it's bound)", "methods_and_checks": ["r²SCAN forms and saddles in the DFT code, from a learned potential's search, with the other methods as single points on those structures, scaled to their own lattices. They're at 0 K, with one defect in a small periodic cell. Each activation energy counts from the lowest state in its own cell, so a boundary that binds the mover can have a higher one than the crystal and still carry more. H, B, C, N and O were made to travel only as interstitials. This sort missed its lab check, of activation energies in metals. Differences between guests in one metal were off by 0.41 eV, or 148% of their measured size. Differences between metals' self-diffusion were off by 0.50 eV, or 54% of their measured size. Most guests' measurements are of the triple product, which includes segregation, and were compared with the route's top over the guest in the perfect crystal. The median of three of our higher-energy boundaries stood for a polycrystal. Each was taken in its easiest direction, though a real polycrystal needs the harder ones too."], "members": [{"member": "Σ11 (113)[1-10] symmetric tilt boundary", "r²SCAN": -0.23, "PBEsol": -0.22, "RPBE": -0.23}, {"member": "Σ5 (210)[001] symmetric tilt boundary", "r²SCAN": -0.57, "PBEsol": -0.52, "RPBE": -0.58}, {"member": "Σ5 (310)[001] symmetric tilt boundary", "note": "For Pd as an interstitial, or on a site beside an interstitial Ir atom, at the boundary: its highest hop along [1-30] moves 4 atoms at once, by 7.5 Å in all, in a cell only 9.8 Å wide, so its barrier may depend on that width.", "r²SCAN": -0.62, "PBEsol": -0.56, "RPBE": -0.59}], "agreement": {"margin": 0.05, "all methods": {"on_each_member's_sign": {"agree": 3, "disagree": 0}, "on_each_pair's_order": {"agree": 2, "disagree": 0, "too_close_to_tell": 1}}, "PBEsol against r²SCAN": {"on_each_member's_sign": {"agree": 3, "disagree": 0}, "on_each_pair's_order": {"agree": 2, "disagree": 0, "too_close_to_tell": 1}, "mean_difference": 0.04, "mean_absolute_difference_as_percent_of_the_mean_size": 8.5, "mean_absolute_difference_in_changes_between_members_as_percent_of_their_mean_size": 12.8}, "RPBE against r²SCAN": {"on_each_member's_sign": {"agree": 3, "disagree": 0}, "on_each_pair's_order": {"agree": 2, "disagree": 0, "too_close_to_tell": 1}, "mean_difference": 0.00667, "mean_absolute_difference_as_percent_of_the_mean_size": 2.8, "mean_absolute_difference_in_changes_between_members_as_percent_of_their_mean_size": 10.3}}}, {"quantity": "activation energy in the easiest direction less the perfect crystal's, in eV", "methods_and_checks": ["r²SCAN forms and saddles in the DFT code, from a learned potential's search, with the other methods as single points on those structures, scaled to their own lattices. They're at 0 K, with one defect in a small periodic cell. Each activation energy counts from the lowest state in its own cell, so a boundary that binds the mover can have a higher one than the crystal and still carry more. H, B, C, N and O were made to travel only as interstitials. This sort missed its lab check, of activation energies in metals. Differences between guests in one metal were off by 0.41 eV, or 148% of their measured size. Differences between metals' self-diffusion were off by 0.50 eV, or 54% of their measured size. Most guests' measurements are of the triple product, which includes segregation, and were compared with the route's top over the guest in the perfect crystal. The median of three of our higher-energy boundaries stood for a polycrystal. Each was taken in its easiest direction, though a real polycrystal needs the harder ones too."], "members": [{"member": "Σ11 (113)[1-10] symmetric tilt boundary", "r²SCAN": -1.46, "PBEsol": -1.61, "RPBE": -1.38}, {"member": "Σ5 (210)[001] symmetric tilt boundary", "r²SCAN": -1.05, "PBEsol": -1.12, "RPBE": -1.02}, {"member": "Σ5 (310)[001] symmetric tilt boundary", "note": "For Pd as an interstitial, or on a site beside an interstitial Ir atom, at the boundary: its highest hop along [1-30] moves 4 atoms at once, by 7.5 Å in all, in a cell only 9.8 Å wide, so its barrier may depend on that width.", "r²SCAN": -1.5, "PBEsol": -1.84, "RPBE": -1.46}], "agreement": {"margin": 0.05, "all methods": {"on_each_member's_sign": {"agree": 3, "disagree": 0}, "on_each_pair's_order": {"agree": 2, "disagree": 0, "too_close_to_tell": 1}}, "PBEsol against r²SCAN": {"on_each_member's_sign": {"agree": 3, "disagree": 0}, "on_each_pair's_order": {"agree": 2, "disagree": 0, "too_close_to_tell": 1}, "mean_difference": -0.187, "mean_absolute_difference_as_percent_of_the_mean_size": 14.0, "mean_absolute_difference_in_changes_between_members_as_percent_of_their_mean_size": 60.0}, "RPBE against r²SCAN": {"on_each_member's_sign": {"agree": 3, "disagree": 0}, "on_each_pair's_order": {"agree": 2, "disagree": 0, "too_close_to_tell": 1}, "mean_difference": 0.05, "mean_absolute_difference_as_percent_of_the_mean_size": 3.7, "mean_absolute_difference_in_changes_between_members_as_percent_of_their_mean_size": 11.1}}}, {"quantity": "activation energy of that mover's dilute flux in the easiest direction less the perfect crystal's, in eV (with the segregation energy counted)", "methods_and_checks": ["r²SCAN forms and saddles in the DFT code, from a learned potential's search, with the other methods as single points on those structures, scaled to their own lattices. They're at 0 K, with one defect in a small periodic cell. Each activation energy counts from the lowest state in its own cell, so a boundary that binds the mover can have a higher one than the crystal and still carry more. H, B, C, N and O were made to travel only as interstitials. This sort missed its lab check, of activation energies in metals. Differences between guests in one metal were off by 0.41 eV, or 148% of their measured size. Differences between metals' self-diffusion were off by 0.50 eV, or 54% of their measured size. Most guests' measurements are of the triple product, which includes segregation, and were compared with the route's top over the guest in the perfect crystal. The median of three of our higher-energy boundaries stood for a polycrystal. Each was taken in its easiest direction, though a real polycrystal needs the harder ones too."], "members": [{"member": "Σ11 (113)[1-10] symmetric tilt boundary", "r²SCAN": -1.69, "PBEsol": -1.84, "RPBE": -1.61}, {"member": "Σ5 (210)[001] symmetric tilt boundary", "r²SCAN": -1.62, "PBEsol": -1.64, "RPBE": -1.59}, {"member": "Σ5 (310)[001] symmetric tilt boundary", "note": "For Pd as an interstitial, or on a site beside an interstitial Ir atom, at the boundary: its highest hop along [1-30] moves 4 atoms at once, by 7.5 Å in all, in a cell only 9.8 Å wide, so its barrier may depend on that width.", "r²SCAN": -2.12, "PBEsol": -2.41, "RPBE": -2.05}], "agreement": {"margin": 0.05, "all methods": {"on_each_member's_sign": {"agree": 3, "disagree": 0}, "on_each_pair's_order": {"agree": 2, "disagree": 0, "too_close_to_tell": 1}}, "PBEsol against r²SCAN": {"on_each_member's_sign": {"agree": 3, "disagree": 0}, "on_each_pair's_order": {"agree": 3, "disagree": 0}, "mean_difference": -0.153, "mean_absolute_difference_as_percent_of_the_mean_size": 8.5, "mean_absolute_difference_in_changes_between_members_as_percent_of_their_mean_size": 54.0}, "RPBE against r²SCAN": {"on_each_member's_sign": {"agree": 3, "disagree": 0}, "on_each_pair's_order": {"agree": 2, "disagree": 0, "too_close_to_tell": 1}, "mean_difference": 0.06, "mean_absolute_difference_as_percent_of_the_mean_size": 3.3, "mean_absolute_difference_in_changes_between_members_as_percent_of_their_mean_size": 10.0}}}]}